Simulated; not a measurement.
{"series": "Adsorption of the compounds MCl4 on Ge(100)-(2×1), with one H on each dimer atom, beyond DFT", "what_changes": "the central atom M", "about": "These values are gathered from the members' own records, and the series may have further members that aren't given here. A pair of members is compared in the methods that have both. The methods disagree on it if two put it in opposite orders, each by more than any stated margin, and it's otherwise too close to tell if one is within that margin. Signs are counted likewise. A percentage is null where the mean size is within the margin. Agreement between methods doesn't show that they're right.", "quantities": [{"quantity": "adsorption energy, in eV", "methods_and_checks": ["Plane-wave PAW DFT, with one adsorbate in a periodic slab's cell. A learned potential proposed the poses, r²SCAN+rVV10 relaxed the best, and the other functionals took its lowest structure, which they relaxed again on metals and left as it was elsewhere, so another form may be lower in them. Each value is for the lowest structure found in which the adsorbate stays whole, counted from the clean slab and the free adsorbate, and is negative for binding. A member that reacted in every start, or in effect in its lowest structure, is missing. Reactions weren't searched for and no barrier was calculated, so a member with no remark on a lower product may be only metastable too. Members can also differ in their cell, as each one's coverage shows, and unlike surfaces in their slab's thickness and in how fully they're ended. The methods beyond DFT are single points on r²SCAN+rVV10's structures. The RPA takes the whole slab and PBEsol's orbitals, and rSE adds renormalised single excitations. A CCSD(T)-corrected value is RPA+rSE's on the slab, or failing that r²SCAN+rVV10's, plus CCSD(T)'s difference from it on a capped cluster."], "members": [{"member": "SiCl4", "note": "0.8 per nm²; no bond to the surface; in r²SCAN+rVV10 its class is unchecked against measurements; in RPA+rSE its class is unchecked against measurements", "RPA+rSE": -0.37, "RPA": -0.3, "r²SCAN+rVV10": -0.34, "rev-vdW-DF2": -0.29, "RPBE-D3": -0.32, "HSE06-D3": -0.5, "ωB97M-V": -0.44}, {"member": "TiCl4", "note": "0.8 per nm²; no bond to the surface; in r²SCAN+rVV10 its class is unchecked against measurements; in RPA+rSE its class is unchecked against measurements", "RPA+rSE": -0.59, "RPA": -0.37, "r²SCAN+rVV10": -0.43, "rev-vdW-DF2": -0.36, "RPBE-D3": -0.48, "HSE06-D3": -0.64, "ωB97M-V": -0.53}, {"member": "HfCl4", "note": "0.8 per nm²; Hf bonded to the surface's H at 2.32 Å; in r²SCAN+rVV10 its class is unchecked against measurements; in RPA+rSE its class is unchecked against measurements", "RPA+rSE": -0.67, "RPA": -0.5, "r²SCAN+rVV10": -0.56, "rev-vdW-DF2": -0.46, "RPBE-D3": -0.53, "HSE06-D3": -0.8, "ωB97M-V": -0.68}], "agreement": {"margin": 0.05, "all methods": {"on_each_member's_sign": {"agree": 3, "disagree": 0}, "on_each_pair's_order": {"agree": 2, "disagree": 0, "too_close_to_tell": 1}}, "RPA against RPA+rSE": {"on_each_member's_sign": {"agree": 3, "disagree": 0}, "on_each_pair's_order": {"agree": 3, "disagree": 0}, "mean_difference": 0.153, "mean_absolute_difference_as_percent_of_the_mean_size": 28.2, "mean_absolute_difference_in_changes_between_members_as_percent_of_their_mean_size": 50.0}, "r²SCAN+rVV10 against RPA+rSE": {"on_each_member's_sign": {"agree": 3, "disagree": 0}, "on_each_pair's_order": {"agree": 3, "disagree": 0}, "mean_difference": 0.1, "mean_absolute_difference_as_percent_of_the_mean_size": 18.4, "mean_absolute_difference_in_changes_between_members_as_percent_of_their_mean_size": 43.3}, "rev-vdW-DF2 against RPA+rSE": {"on_each_member's_sign": {"agree": 3, "disagree": 0}, "on_each_pair's_order": {"agree": 3, "disagree": 0}, "mean_difference": 0.173, "mean_absolute_difference_as_percent_of_the_mean_size": 31.9, "mean_absolute_difference_in_changes_between_members_as_percent_of_their_mean_size": 50.0}, "RPBE-D3 against RPA+rSE": {"on_each_member's_sign": {"agree": 3, "disagree": 0}, "on_each_pair's_order": {"agree": 2, "disagree": 0, "too_close_to_tell": 1}, "mean_difference": 0.1, "mean_absolute_difference_as_percent_of_the_mean_size": 18.4, "mean_absolute_difference_in_changes_between_members_as_percent_of_their_mean_size": 30.0}, "HSE06-D3 against RPA+rSE": {"on_each_member's_sign": {"agree": 3, "disagree": 0}, "on_each_pair's_order": {"agree": 3, "disagree": 0}, "mean_difference": -0.103, "mean_absolute_difference_as_percent_of_the_mean_size": 19.0, "mean_absolute_difference_in_changes_between_members_as_percent_of_their_mean_size": 26.7}, "ωB97M-V against RPA+rSE": {"on_each_member's_sign": {"agree": 3, "disagree": 0}, "on_each_pair's_order": {"agree": 3, "disagree": 0}, "mean_difference": -0.00667, "mean_absolute_difference_as_percent_of_the_mean_size": 8.6, "mean_absolute_difference_in_changes_between_members_as_percent_of_their_mean_size": 43.3}}}]}